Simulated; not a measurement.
{"formula": "BaPd4Ga8", "space_group": "I4/mmm", "property": "plasma frequency and Fermi velocity", "method": {"name": "r²SCAN", "program": "The DFT code and BoltzTraP2 26.3.1", "known_error": "In our tests on 28 metals, its plasma frequencies missed the measured ones by 13% in the median and were mostly too high, most of all in the magnets Fe and FeSn, at 1.7 and 2.6 times the measured."}, "notes": ["BoltzTraP2 interpolated the bands from 236 irreducible k-points. The sums over the Fermi surface are at 300 K, without spin–orbit coupling. The plasma frequency is Drude's, unscreened. All electrons are taken to have one mean free path λ, which isn't calculated. Correlations that make electrons heavier are left out."], "values": {"plasma_frequency_eV": 4.22, "rms_fermi_velocity_1e5_m_per_s": 6.14, "resistivity_times_mean_free_path_1e-16_ohm_m2": 18.9, "lowest_plasma_frequency_eV": 3.25, "highest_plasma_frequency_eV": 4.63, "resistivity_times_mean_free_path_along_best_axis_1e-16_ohm_m2": 16.0, "resistivity_times_mean_free_path_along_worst_axis_1e-16_ohm_m2": 29.5}, "structure": {"cell": {"a": 9.035, "c": 5.509}, "sites": [["Ba", "2a", 0, 0, 0], ["Pd", "8f", 0.25, 0.25, 0.25], ["Ga", "8i", 0.3537, 0, 0], ["Ga", "8j", 0.2675, 0.5, 0]], "relaxed_in": "r²SCAN", "starting_structure": "a guess, made by putting other elements into a known structure and scaling its cell"}, "ground_state": {"method": "r²SCAN", "program": "dft", "energy_above_hull_meV_per_atom": 126, "magnetic_order": "none"}, "notes_on_the_results": {"notes": ["The plasma frequency is 4.63 eV in the ab plane and 3.25 along c, with a root mean square of 4.22. On their own k-mesh, these sums have 0.31 states per eV and atom at the Fermi level.", "The resistivity times λ is 16.0 × 10⁻¹⁶ Ω m² in the ab plane and 29.5 along c, with a harmonic mean of 18.9."]}, "run_times": {"this_property": ["r²SCAN single point with band energies (13 atoms, 180 k-points, bands at 42 k-points): 23 s on 4 vCPUs (AMD EPYC).", "r²SCAN single point with band energies, 4 runs (13 atoms, 180 k-points): from 12 s (bands at 120 k-points) to 33 s (bands at 320 k-points) on 16 vCPUs, summing to 82 s.", "BoltzTraP2, band interpolation and Boltzmann transport, 3 runs (13 atoms, 6 bands): from 6 s (42 irreducible k-points) to 8 s (236 irreducible k-points) on 4 vCPUs (Intel Xeon), summing to 22 s.", "Together these used 25 vCPU-minutes."]}}